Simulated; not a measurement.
{"formula": "GeNb2O6", "space_group": "Cc", "property": "effective masses", "method": {"name": "r²SCAN without spin–orbit coupling or phonons, as the bare bands' conductivity masses, averaged over each edge's carriers at 300 K", "program": "The DFT code and BoltzTraP2 26.3.1", "known_error": "In our tests against HSE06 with spin–orbit coupling, r²SCAN's mean masses were 8% off for the electrons of 12 semiconductors and 13% off for the holes of nine, which were mostly too light."}, "notes": ["A carrier's mass is the harmonic mean over directions.", "The distance to the next band is the least at one k-point, among the states within 0.1 eV of the edge.", "Coordinates of k are in the reciprocal axes of the conventional cell.", "The remaining notes are on the crystal's structure and ground state.", "The gap in r²SCAN is typically 20 to 30% too narrow, by our tests."], "structure": {"cell": {"a": 16.863, "b": 4.877, "c": 5.574, "beta": 90}, "sites": [["Ge", "4a", 0, 0.1894, 0], ["Nb", "4a", 0.1627, 0.2457, 0.3804], ["Nb", "4a", 0.3255, 0.2567, 0.0233], ["O", "4a", 0.0599, 0.0771, 0.2945], ["O", "4a", 0.1321, 0.4588, 0.6308], ["O", "4a", 0.2084, 0.0611, 0.0457], ["O", "4a", 0.2714, 0.4372, 0.3423], ["O", "4a", 0.3483, 0.0415, 0.7599], ["O", "4a", 0.4214, 0.4251, 0.0756]], "relaxed_in": "r²SCAN", "starting_structure": "a guess, made by putting other elements into another crystal's structure, and relaxing or resizing it with learned potentials"}, "values": {"electron_mass_mₑ": 2.9, "electron_masses_by_direction_mₑ": {"along b": 2.2, "at 10° from the normal to the ab plane": 2.4, "at 10° from a": 6.7}, "electron_density_of_states_mass_mₑ": 6.7, "effective_density_of_conduction_states_at_300_K_per_cm3": 4.4e+20, "conduction_bottom_at": "near k = (0.89, 0.26, −0.12)", "distance_to_the_next_conduction_band_eV": 0.18, "hole_mass_mₑ": 2.0, "hole_masses_by_direction_mₑ": {"at 40° from the normal to the bc plane": 0.92, "at 40° from c": 3.7, "along b": 8.6}, "hole_density_of_states_mass_mₑ": 3.3, "effective_density_of_valence_states_at_300_K_per_cm3": 1.5e+20, "valence_top_at": "zone-boundary point k = (1, 0, 0)", "distance_to_the_next_valence_band_eV": 0.76}, "ground_state": {"method": "r²SCAN", "program": "dft", "energy_above_hull_meV_per_atom": 17, "magnetic_order": "none"}, "run_times": {"this_property": ["r²SCAN single point with band energies, 5 runs (18 atoms, 36 k-points): from 16 s (bands at 65 k-points) to 57 s (bands at 287 k-points) on 16 vCPUs, summing to 3.0 min.", "r²SCAN single point with band energies (18 atoms, 36 k-points, bands at 1 k-point): 10 s on 4 vCPUs (AMD EPYC).", "BoltzTraP2, band interpolation and Boltzmann transport (18 atoms, 5 bands, 579 irreducible k-points): 6 s on 4 vCPUs (Intel Xeon).", "Together these used 50 vCPU-minutes."]}}